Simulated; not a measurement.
{"material": "amorphous Si₈₀Al₂₀ oxynitride with 7% N", "family": "silicate, aluminate and oxynitride glasses", "design": {"Al": 20, "Mg": 0, "Sr": 0, "La": 0, "Y": 0, "Sc": 0, "Ta": 0, "Ti": 0, "nitrogen": 7}, "nominal_atomic_percent": {"Si": 28.21, "Al": 7.05, "O": 60.2, "N": 4.53}, "method": "One small cell of this glass, which a learned potential quenched from the melt. r²SCAN in the DFT code relaxed the atoms without spin, in a cell whose volume the potential had set, and HSE06 was run on the result. A gap lies between a cell's highest filled and lowest empty levels at Γ, so tail and defect states count. The formation energy is from the elements' crystals and O₂ and N₂ molecules, with no correction. The quench is many orders of magnitude faster than any real melt's, and the glass has no hydrogen or pores, so a deposited film may be denser or lighter. This composition may crystallise, unmix or lose nitrogen when it is really melted.", "check_against_measurements": "None of these values has been checked against measurements.", "atoms_in_the_cell": {"Al": 5, "N": 3, "O": 49, "Si": 23}, "shows_crystalline_order": false, "formation_energy_ev_per_atom": -2.814, "r2scan_gap_ev": 4.268, "hse06_gap_ev": 5.265, "relaxation": {"converged": true, "steps": 9, "energy_change_ev": -0.094, "largest_force_left_ev_per_angstrom": 0.032}, "structure_from_the_learned_potential": {"cubic_cell_side_angstrom": 10.466, "positions_angstrom": {"Al": [[3.526, 7.397, 8.069], [6.598, 0.534, 4.925], [9.519, 8.067, 9.315], [8.809, 0.914, 2.544], [9.311, 6.862, 1.361]], "N": [[4.479, 3.862, 0.259], [5.721, 4.804, 5.513], [5.764, 4.629, 3.013]], "O": [[9.484, 7.308, 3.027], [7.71, 0.737, 6.6], [3.969, 8.928, 8.845], [5.401, 9.68, 0.559], [8.412, 0.548, 4.292], [2.11, 7.432, 7.053], [9.557, 2.873, 0.315], [10.278, 8.232, 0.612], [6.207, 5.886, 0.507], [7.912, 5.986, 4.581], [4.963, 1.583, 1.583], [2.582, 2.758, 1.748], [2.901, 0.769, 3.279], [4.676, 4.24, 7.968], [5.789, 7.319, 3.908], [3.252, 1.385, 10.01], [5.838, 9.554, 5.519], [10.322, 7.03, 8.239], [10.278, 0.52, 6.51], [8.401, 6.937, 10.195], [1.052, 2.604, 3.864], [6.305, 7.952, 9.318], [4.818, 6.8, 7.037], [9.088, 2.784, 2.782], [10.287, 6.932, 5.607], [1.731, 2.321, 6.747], [8.445, 1.504, 8.899], [6.836, 5.615, 8.255], [1.808, 9.787, 0.299], [6.25, 10.451, 8.648], [2.037, 0.032, 8.015], [3.469, 6.155, 9.359], [7.437, 0.681, 1.575], [6.037, 2.14, 4.619], [3.663, 3.18, 4.178], [8.72, 9.407, 8.57], [1.93, 10.322, 5.383], [5.832, 10.003, 3.163], [1.094, 4.998, 6.866], [2.327, 3.782, 8.942], [0.556, 1.187, 9.644], [7.145, 3.526, 1.038], [9.366, 2.701, 5.368], [10.158, 0.167, 1.84], [10.282, 3.257, 8.265], [10.202, 4.893, 4.046], [1.429, 9.075, 2.848], [9.245, 5.154, 1.494], [3.651, 8.8, 4.074]], "Si": [[7.788, 0.197, 8.239], [3.736, 4.577, 9.28], [2.417, 9.828, 3.916], [8.699, 3.685, 1.363], [6.334, 5.807, 4.224], [1.443, 0.699, 6.673], [5.815, 4.473, 1.249], [5.406, 9.274, 9.432], [0.681, 9.448, 1.431], [9.481, 6.348, 4.328], [5.904, 0.265, 1.655], [5.245, 8.81, 4.224], [6.886, 6.51, 9.633], [0.738, 6.623, 6.954], [5.264, 3.544, 4.361], [5.538, 5.379, 7.157], [1.297, 3.62, 7.687], [2.567, 2.353, 3.312], [9.053, 1.156, 5.719], [10.101, 3.32, 4.045], [1.988, 0.442, 9.597], [3.802, 2.355, 0.731], [9.817, 2.191, 9.37]]}}, "structure_relaxed_by_dft": {"cubic_cell_side_angstrom": 10.466, "positions_angstrom": {"Al": [[3.552, 7.402, 8.025], [6.568, 0.533, 4.923], [9.543, 8.037, 9.295], [8.782, 0.899, 2.547], [9.302, 6.875, 1.376]], "N": [[4.459, 3.86, 0.245], [5.739, 4.81, 5.499], [5.761, 4.628, 2.997]], "O": [[9.546, 7.329, 3.035], [7.721, 0.749, 6.619], [3.998, 8.939, 8.794], [5.354, 9.689, 0.548], [8.387, 0.538, 4.298], [2.12, 7.433, 7.02], [9.559, 3.09, 0.234], [10.304, 8.214, 0.626], [6.218, 5.855, 0.495], [7.922, 5.983, 4.527], [4.937, 1.584, 1.593], [2.577, 2.718, 1.758], [2.931, 0.768, 3.359], [4.686, 4.252, 7.945], [5.8, 7.317, 3.9], [3.24, 1.385, 10.008], [5.86, 9.535, 5.526], [10.349, 6.976, 8.245], [10.267, 0.526, 6.498], [8.424, 6.927, 10.198], [1.062, 2.583, 3.863], [6.311, 7.94, 9.349], [4.859, 6.81, 7.012], [9.113, 2.763, 2.734], [10.28, 6.919, 5.606], [1.764, 2.291, 6.734], [8.455, 1.516, 8.952], [6.847, 5.62, 8.258], [1.787, 9.809, 0.318], [6.285, 10.438, 8.675], [1.93, 0.024, 8.071], [3.494, 6.162, 9.316], [7.41, 0.66, 1.58], [6.02, 2.137, 4.598], [3.665, 3.205, 4.176], [8.772, 9.415, 8.58], [1.93, 10.265, 5.432], [5.795, 10.006, 3.169], [1.136, 4.985, 6.827], [2.335, 3.789, 8.906], [0.547, 1.274, 9.75], [7.098, 3.467, 1.031], [9.356, 2.696, 5.326], [10.129, 0.137, 1.861], [10.296, 3.241, 8.194], [10.225, 4.884, 4.03], [1.449, 9.093, 2.867], [9.061, 5.198, 1.621], [3.651, 8.775, 4.13]], "Si": [[7.82, 0.203, 8.269], [3.742, 4.586, 9.248], [2.435, 9.815, 3.955], [8.645, 3.711, 1.358], [6.338, 5.8, 4.2], [1.43, 0.684, 6.684], [5.798, 4.46, 1.234], [5.411, 9.265, 9.432], [0.685, 9.44, 1.459], [9.495, 6.34, 4.315], [5.867, 0.256, 1.663], [5.25, 8.794, 4.236], [6.899, 6.497, 9.631], [0.76, 6.605, 6.937], [5.265, 3.559, 4.358], [5.556, 5.382, 7.148], [1.319, 3.612, 7.646], [2.586, 2.348, 3.328], [9.042, 1.16, 5.715], [10.11, 3.315, 4.025], [1.943, 0.481, 9.635], [3.788, 2.357, 0.726], [9.819, 2.26, 9.37]]}}, "run_times": ["a learned potential's quench at 7 K/ps in LAMMPS, 4 melts to a run, 4 runs (397 to 400 atoms): 3,677 to 3,859 s each on 4 vCPUs (AMD EPYC).", "a learned potential's quench of 6 small cells in LAMMPS (82 atoms): 475 s on 4 vCPUs (AMD EPYC).", "r²SCAN relaxation, 6 runs (77 to 82 atoms): 20 to 56 s each on 16 vCPUs (AMD EPYC, Intel Xeon).", "r²SCAN single point, 6 runs (77 to 82 atoms): 6 to 14 s each on 16 vCPUs (AMD EPYC, Intel Xeon).", "HSE06 single point, 6 runs (77 to 82 atoms): 13 to 30 s each on 16 vCPUs (AMD EPYC, Intel Xeon)."]}